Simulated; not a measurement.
{"formula": "Sc3MgZn8", "space_group": "P3m1", "property": "plasma frequency and Fermi velocity", "method": {"name": "r²SCAN", "program": "The DFT code and BoltzTraP2 26.3.1", "known_error": "In our tests on 28 metals, its plasma frequencies missed the measured ones by 13% in the median and were mostly too high, most of all in the magnets Fe and FeSn, at 1.7 and 2.6 times the measured."}, "notes": ["BoltzTraP2 interpolated the bands from 949 irreducible k-points. The sums over the Fermi surface are at 300 K, without spin–orbit coupling. The plasma frequency is Drude's, unscreened. All electrons are taken to have one mean free path λ, which isn't calculated. Correlations that make electrons heavier are left out."], "structure": {"cell": {"a": 5.191, "c": 8.429}, "sites": [["Sc", "1a", 0, 0, 0], ["Sc", "1a", 0, 0, 0.377], ["Sc", "1b", "1/3", "2/3", 0.4971], ["Mg", "1b", "1/3", "2/3", 0.8739], ["Zn", "1c", "2/3", "1/3", 0.444], ["Zn", "1c", "2/3", "1/3", 0.9404], ["Zn", "3d", 0.4966, 0.5034, 0.1892], ["Zn", "3d", 0.8374, 0.1626, 0.6873]], "relaxed_in": "r²SCAN", "starting_structure": "a guess, made by putting other elements into another crystal's structure, and relaxing or resizing it with learned potentials"}, "values": {"plasma_frequency_eV": 3.02, "rms_fermi_velocity_1e5_m_per_s": 3.37, "resistivity_times_mean_free_path_1e-16_ohm_m2": 19.8, "lowest_plasma_frequency_eV": 2.43, "highest_plasma_frequency_eV": 3.28, "resistivity_times_mean_free_path_along_best_axis_1e-16_ohm_m2": 17.3, "resistivity_times_mean_free_path_along_worst_axis_1e-16_ohm_m2": 27.9}, "ground_state": {"method": "r²SCAN", "program": "dft", "energy_above_hull_meV_per_atom": 4, "magnetic_order": "none"}, "notes_on_the_results": {"notes": ["The plasma frequency is 3.28 eV in the ab plane and 2.43 along c, with a root mean square of 3.02. On their own k-mesh, these sums have 0.50 states per eV and atom at the Fermi level.", "The resistivity times λ is 17.3 × 10⁻¹⁶ Ω m² in the ab plane and 27.9 along c, with a harmonic mean of 19.8."]}, "run_times": {"this_property": ["r²SCAN single point with band energies, 7 runs (12 atoms, 288 k-points): from 11 s (bands at 54 k-points) to 43 s (bands at 949 k-points) on 16 vCPUs (AMD EPYC), summing to 3.3 min.", "BoltzTraP2, band interpolation and Boltzmann transport, 4 runs (12 atoms, 8 bands): from 4 s (54 irreducible k-points) to 10 s (949 irreducible k-points) on 4 vCPUs (AMD EPYC), summing to 24 s.", "Together these used 54 vCPU-minutes."]}}